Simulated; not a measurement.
{"material": "I4₁/amd Sn(110) on I4₁/a SrZnF₄(101)", "family": "metals on semiconductors and insulators", "design": {"substrate": "SrZnF4", "film": "Sn", "fit": 1}, "method": "One abrupt interface between two stoichiometric slabs in vacuum, at 0 K, with the film strained to the substrate. Indices are on the axes of each space group's standard setting. Each crystal was relaxed beforehand in r²SCAN+rVV10 in VASP. The learned potential PET-MAD ranked its faces and endings, and with D3 chose the arrangement, and but for magnetic metals and some other magnets set the film's thinning and inner displacements and each slab's far face, which DFT holds as they are. r²SCAN+rVV10 in our DFT code (PAW, 480 eV, dipole correction) relaxed up to 6 Å on each side of the interface, and the same atoms of each slab alone, for up to three pairs of endings. The values are those of the pair with the highest work of separation less the cost of its two cuts, which is the potential's less what the bare slabs gain in DFT. Band edges are those of the unstrained bulk crystals in HSE06, plus any spin–orbit shift from r²SCAN in VASP, lined up by the atoms' potentials in each slab's middle, and followed to the interface along any field there.", "check_against_measurements": {"summary": "The barriers were compared with published measurements on 249 pairs, whatever face was measured and with a pair's two barriers related by its measured gap, and were 0.45 eV off for electrons and 0.53 for holes (root mean square), with the largest misses on wide gaps. Their differences between two substrates under one metal beat predicting none, though for electrons only narrowly without the gaps of over 5 eV, but those between two metals on one substrate didn't: they were 0.44 eV off against 0.38, though 70% of those measured at 0.2 eV or more had the right sign. The works were compared with those of 62 pairs, mostly from liquid drops on ceramics or glass and then raised by 28% (the median by which the solid metals' calculated surface energies exceed their liquids' measured surface tensions), and were 0.76 J/m² too high on average, most of all on nitrides, SiC and diamond, and their differences were worse than predicting none (1.04 against 0.54 J/m²). The dipole is unchecked. Where two metals' barriers were calculated to differ by 0.65 eV or more, the measured difference was typically a third of that, so a ranking of metals is the calculation's, and may not hold in real contacts. The 25 electron barriers that were calculated at 0.6 eV or less, with 1.5 eV or more for holes, were 0.5 eV too low on average. About a fifth of the library was added after this comparison: most of its magnets, ordered alloys and semimetals, every crystal of over 24 atoms, and those with Pr, Nd or a noble gas. Eleven electron barriers with those metals, seven of them Cr's, were then 0.77 eV off, or 0.43 without Cr on BN, which was 2.2 eV too low. Three more were stopped unfinished.", "properties": {"electron barrier": {"bar": "missed, with an error in a change of substrate of 0.63 eV, against a bar of 0.40 and 1.31 for predicting no change", "least_change_taken_as_resolved": "0.65 eV"}, "hole barrier": {"bar": "missed, with an error in a change of substrate of 0.80 eV, against a bar of 0.40 and 1.71 for predicting no change", "least_change_taken_as_resolved": "0.8 eV"}}, "failed": {"a barrier's change between two metals on one substrate": "an error of 0.44 eV, against a bar of 0.40 and 0.38 for predicting no change", "work of separation": "an error in a change of 1.04 J/m², against a bar of 0.45 and 0.54 for predicting no change"}}, "known_limit": "Against measurements of liquid metals on crystals with a gap, this method's works of separation did worse than predicting no change. They are those of ideal, clean faces, and can be many times the measured ones, above all on diamond, SiC and nitrides. Our DFT code often warns that a k-mesh, which is shifted off Γ, lacks the crystal's symmetry. For 107 bulk crystals with that warning, the HSE06 gaps were within 0.1 eV of VASP's. Its effect on the slabs is untested.", "warnings": ["Nothing tests how far the two crystals would react in time, or whether this interface could be grown. Other faces, endings or oxygen contents can give very different values."], "caution": "Some of these results are doubtful; see the notes after them.", "substrate": {"formula": "SrZnF4", "space_group": "I4_1/a", "lattice_lengths_A": [5.427, 5.427, 11.55], "face": "(101)", "cells_in_the_ending": 1, "outer_planes_before_relaxing": "F, Zn at 0.4 Å, F at 0.8 Å, F at 1.2 Å", "on_the_relaxed_bare_face": "each element's outermost atom lies at a depth of 0.0 Å for F, 0.8 Å for Zn and 1.4 Å for Sr", "hse06_gap_eV": 7.66, "r2scan_rvv10_gap_without_spin_orbit_coupling_eV": 5.89, "spin_orbit_coupling_included": true, "bare_ionisation_energy_eV": 9.94, "bare_electron_affinity_eV": 2.29}, "film": {"formula": "Sn", "space_group": "I4_1/amd", "lattice_lengths_A": [5.836, 5.836, 3.185], "face": "(110)", "cells_in_the_ending": 1, "outer_planes_before_relaxing": "Sn, Sn at 2.1 Å", "note": "The lattice lengths are the unstrained crystal's, and the bare levels the strained film's.", "bare_work_function_eV": 4.53}, "fit": "8 cells of Sn(110) on 3 of SrZnF₄(101), with [1-12] along [1-3-1], in 103.9 Å² and 192 atoms; the film is strained by +0.2% and −1.4% in the plane and +0.6% along its normal", "values": {"electron_barrier_eV": 2.61, "hole_barrier_eV": 5.05, "work_of_separation_J_per_m2": 0.5, "shortest_distance_across_A": 2.1, "interface_dipole_eV": -0.36}, "standard_errors": {}, "definitions": {"electron_barrier_eV": "The substrate's conduction edge less the Fermi level.", "hole_barrier_eV": "The Fermi level less the substrate's valence edge.", "work_of_separation_J_per_m2": "The energy to part the interface into two relaxed slabs, with the film still strained.", "shortest_distance_across_A": "The shortest distance between an atom of the substrate and one of the film.", "interface_dipole_eV": "How far joining raises the film's levels against the substrate's, from where a common vacuum level puts them."}, "search": ["the learned potential PET-MAD, with D3's dispersion, relaxed 32 placings, and has a work of separation of 0.49 J/m² for this one", "SrZnF₄ ends, before relaxing and in one cell of its face, in F, Zn at 0.4 Å, F at 0.8 Å, F at 1.2 Å", "Sn ends, before relaxing and in one cell of its face, in Sn, Sn at 2.1 Å"], "other_endings": [], "bonding": "shortest distance across 2.10 Å (Sn–F, the film's atom first); contacts within 1.17 times their covalent radii and 0.7 Å of both atoms' shortest: Sn–F 2.9 per nm² at 2.10–2.17 Å, Sn–Zn 2.9 per nm² at 2.63–2.74 Å, Sn–Sr 1.0 per nm² at 3.85 Å", "structure": {"cell_A": [[8.14, 6.381, 0.0], [-8.14, 6.381, 0.0], [0.0, 0.0, 44.8]], "symbols": "F Zn F F Sr F F Sr F F Zn F F Zn F F Sr F F Sr F F Zn F F Zn F F Sr F F Sr F F Zn F F Zn F F Sr F F Sr F F Zn F F Zn F F Sr F F Sr F F Zn F F Zn F F Sr F F Sr F F Zn F F Zn F F Sr F F Sr F F Zn F F Zn F F Sr F F Sr F F Zn F F Zn F F Sr F F Sr F F Zn F F Zn F F Sr F F Sr F F Zn F F Zn F F Sr F F Sr F F Zn F F Zn F F Sr F F Sr F F Zn F Sn Sn Sn Sn Sn Sn Sn Sn Sn Sn Sn Sn Sn Sn Sn Sn Sn Sn Sn Sn Sn Sn Sn Sn Sn Sn Sn Sn Sn Sn Sn Sn Sn Sn Sn Sn Sn Sn Sn Sn Sn Sn Sn Sn Sn Sn Sn Sn", "substrate_atoms": 144, "positions_from_the_learned_potential_A": [[1.69, 7.1, 6.74], [2.65, 8.51, 7.52], [-4.15, 3.64, 7.5], [1.49, 10.04, 7.74], [-5.25, 5.72, 8.12], [-1.28, 7.59, 8.38], [1.52, 7.55, 9.39], [-0.05, 9.52, 9.47], [1.02, 11.76, 9.91], [-4.44, 4.76, 10.26], [2.8, 6.84, 10.68], [-1.39, 8.26, 11.1], [1.34, 9.48, 11.52], [-5.43, 4.38, 11.88], [1.8, 6.67, 12.32], [-6.34, 5.87, 12.69], [0.0, 8.15, 13.11], [-4.06, 3.86, 13.13], [1.35, 9.82, 14.32], [-0.0, 11.91, 14.34], [-1.8, 7.81, 14.76], [0.91, 7.01, 15.13], [2.71, 9.3, 15.57], [-4.06, 4.21, 15.96], [-6.79, 5.39, 16.4], [0.0, 6.69, 16.79], [1.8, 8.97, 17.23], [-0.91, 8.17, 17.6], [0.0, 10.45, 18.02], [-4.06, 6.17, 18.04], [-6.79, 5.75, 19.23], [2.71, 7.84, 19.25], [-4.52, 3.74, 19.67], [0.91, 9.32, 20.04], [-5.41, 5.23, 20.45], [1.37, 6.5, 20.9], [-1.4, 7.68, 21.35], [-0.01, 8.96, 21.68], [-6.28, 4.95, 22.15], [-0.87, 10.46, 22.5], [-2.75, 6.35, 22.98], [1.43, 8.51, 22.87], [-1.32, 8.06, 24.16], [2.72, 10.12, 24.1], [-4.62, 6.05, 24.63], [0.86, 11.5, 24.95], [-0.1, 7.49, 25.56], [1.4, 8.69, 25.73], [-3.74, 7.1, 6.74], [-2.77, 8.51, 7.52], [-1.44, 10.02, 7.5], [4.2, 3.66, 7.74], [5.6, 5.72, 8.12], [1.43, 1.21, 8.38], [-3.9, 7.55, 9.39], [2.67, 3.14, 9.47], [3.73, 5.38, 9.91], [-1.72, 11.14, 10.26], [-2.62, 6.84, 10.68], [1.32, 1.88, 11.1], [-4.09, 9.48, 11.52], [5.43, 4.38, 11.88], [-3.62, 6.67, 12.32], [4.52, 5.87, 12.69], [-5.43, 8.15, 13.11], [-1.35, 10.24, 13.13], [4.06, 3.44, 14.32], [2.71, 5.53, 14.34], [0.91, 1.43, 14.76], [-4.52, 7.01, 15.13], [-2.71, 9.3, 15.57], [-1.35, 10.59, 15.96], [4.06, 5.39, 16.4], [-5.43, 6.69, 16.79], [-3.62, 8.97, 17.23], [1.8, 1.79, 17.6], [2.71, 4.07, 18.02], [6.79, 6.17, 18.04], [4.06, 5.75, 19.23], [-2.71, 7.84, 19.25], [-1.8, 10.12, 19.67], [3.62, 2.94, 20.04], [5.43, 5.23, 20.46], [-4.06, 6.52, 20.9], [1.31, 1.37, 21.36], [2.72, 2.61, 21.67], [4.51, 4.92, 22.13], [1.89, 4.09, 22.59], [0.01, 12.75, 22.93], [-4.05, 8.45, 22.91], [1.35, 1.7, 24.26], [-2.73, 10.11, 24.07], [6.33, 5.99, 24.47], [3.79, 5.4, 25.03], [-5.37, 7.59, 25.52], [-3.78, 8.64, 25.68], [7.11, 7.1, 6.74], [-0.06, 2.12, 7.52], [1.28, 3.64, 7.5], [-1.22, 3.66, 7.74], [0.18, 5.72, 8.12], [4.15, 7.59, 8.38], [-1.19, 1.17, 9.39], [-2.76, 3.14, 9.47], [-1.69, 5.38, 9.91], [0.99, 4.76, 10.26], [0.09, 0.46, 10.68], [4.04, 8.26, 11.1], [-1.38, 3.1, 11.52], [0.0, 4.38, 11.88], [7.23, 6.67, 12.32], [-0.91, 5.87, 12.69], [5.43, 8.15, 13.11], [1.37, 3.86, 13.13], [-1.37, 3.44, 14.32], [-2.71, 5.53, 14.34], [3.62, 7.81, 14.76], [6.34, 7.01, 15.13], [-0.0, 2.92, 15.57], [1.37, 4.21, 15.96], [-1.37, 5.39, 16.4], [5.43, 6.69, 16.79], [-0.91, 2.59, 17.23], [4.52, 8.17, 17.6], [-2.71, 4.07, 18.02], [1.37, 6.17, 18.04], [-1.37, 5.75, 19.23], [-0.0, 1.46, 19.25], [0.91, 3.74, 19.67], [-1.8, 2.94, 20.04], [0.0, 5.24, 20.44], [6.78, 6.53, 20.9], [4.04, 7.71, 21.38], [-2.69, 2.59, 21.69], [-0.89, 4.93, 22.14], [-3.63, 4.08, 22.48], [2.69, 6.39, 22.97], [-1.33, 2.1, 22.96], [4.03, 8.06, 24.34], [0.02, 3.76, 24.07], [0.72, 6.06, 24.53], [-2.23, 4.54, 24.94], [4.98, 6.89, 25.54], [-0.18, 3.87, 26.48], [-4.22, 7.56, 38.06], [1.89, 1.97, 36.05], [-4.22, 9.16, 33.91], [-6.11, 7.03, 31.81], [-3.94, 7.65, 29.43], [2.11, 2.51, 27.79], [-0.15, 12.35, 38.06], [5.96, 6.76, 36.05], [-0.15, 1.19, 33.91], [5.96, 5.31, 31.9], [-0.13, 12.27, 29.94], [6.13, 7.53, 27.8], [-0.15, 5.97, 38.06], [-2.18, 6.76, 36.05], [-0.15, 7.57, 33.91], [-2.06, 5.34, 31.8], [0.03, 5.77, 29.72], [-1.6, 7.18, 27.71], [-4.22, 4.37, 38.06], [-6.25, 5.16, 36.05], [-4.22, 5.97, 33.91], [1.88, 10.09, 31.91], [-4.33, 4.77, 29.99], [-7.14, 5.68, 27.02], [-0.15, 9.16, 38.06], [-2.18, 9.95, 36.05], [-0.15, 10.76, 33.91], [-2.15, 8.52, 31.75], [0.11, 9.0, 29.66], [-1.62, 10.57, 27.78], [-0.15, 2.77, 38.06], [-2.18, 3.57, 36.05], [-0.15, 4.38, 33.91], [-2.15, 2.17, 31.83], [-0.1, 2.64, 29.67], [-2.18, 4.24, 27.05], [3.92, 7.56, 38.06], [1.89, 8.35, 36.05], [3.92, 9.16, 33.91], [1.91, 6.95, 31.81], [3.96, 7.57, 29.7], [2.52, 9.46, 27.82], [3.92, 4.37, 38.06], [1.89, 5.16, 36.05], [3.92, 5.97, 33.91], [2.01, 3.76, 31.84], [4.15, 4.38, 29.67], [2.23, 5.55, 27.72]], "relaxed_positions_A": [[1.69, 7.1, 6.74], [2.65, 8.51, 7.52], [-4.15, 3.64, 7.5], [1.49, 10.04, 7.74], [-5.25, 5.72, 8.12], [-1.28, 7.59, 8.38], [1.52, 7.55, 9.39], [-0.05, 9.52, 9.47], [1.02, 11.76, 9.91], [-4.44, 4.76, 10.26], [2.8, 6.84, 10.68], [-1.39, 8.26, 11.1], [1.34, 9.48, 11.52], [-5.43, 4.38, 11.88], [1.8, 6.67, 12.32], [-6.34, 5.87, 12.69], [0.0, 8.15, 13.11], [-4.06, 3.86, 13.13], [1.35, 9.82, 14.32], [0.0, 11.91, 14.34], [-1.8, 7.81, 14.76], [0.91, 7.01, 15.13], [2.71, 9.3, 15.57], [-4.06, 4.21, 15.96], [-6.79, 5.39, 16.4], [0.0, 6.69, 16.79], [1.8, 8.97, 17.23], [-0.91, 8.17, 17.6], [0.0, 10.45, 18.02], [-4.06, 6.17, 18.04], [-6.79, 5.75, 19.23], [2.71, 7.84, 19.25], [-4.52, 3.74, 19.67], [0.91, 9.32, 20.04], [-5.42, 5.22, 20.48], [1.37, 6.49, 20.87], [-1.38, 7.65, 21.31], [-0.03, 8.96, 21.69], [-6.33, 4.92, 22.14], [-0.93, 10.48, 22.44], [-2.76, 6.36, 22.99], [1.45, 8.51, 22.83], [-1.26, 8.08, 24.05], [2.73, 10.1, 24.1], [-4.68, 6.05, 24.55], [0.81, 11.44, 24.9], [-0.08, 7.52, 25.5], [1.45, 8.66, 25.66], [-3.74, 7.1, 6.74], [-2.77, 8.51, 7.52], [-1.44, 10.02, 7.5], [4.2, 3.66, 7.74], [5.6, 5.72, 8.12], [1.43, 1.21, 8.38], [-3.9, 7.55, 9.39], [2.67, 3.14, 9.47], [3.73, 5.38, 9.91], [-1.72, 11.14, 10.26], [-2.62, 6.84, 10.68], [1.32, 1.88, 11.1], [-4.09, 9.48, 11.52], [5.43, 4.38, 11.88], [-3.62, 6.67, 12.32], [4.52, 5.87, 12.69], [-5.43, 8.15, 13.11], [-1.35, 10.24, 13.13], [4.06, 3.44, 14.32], [2.71, 5.53, 14.34], [0.91, 1.43, 14.76], [-4.52, 7.01, 15.13], [-2.71, 9.3, 15.57], [-1.35, 10.59, 15.96], [4.06, 5.39, 16.4], [-5.43, 6.69, 16.79], [-3.62, 8.97, 17.23], [1.8, 1.79, 17.6], [2.71, 4.07, 18.02], [6.79, 6.17, 18.04], [4.06, 5.75, 19.23], [-2.71, 7.84, 19.25], [-1.8, 10.12, 19.67], [3.62, 2.94, 20.04], [5.42, 5.22, 20.48], [-4.06, 6.51, 20.88], [1.33, 1.35, 21.33], [2.71, 2.63, 21.68], [4.47, 4.87, 22.11], [1.81, 4.1, 22.54], [0.01, 12.75, 22.93], [-4.03, 8.47, 22.86], [1.34, 1.7, 24.22], [-2.71, 10.1, 24.09], [6.29, 6.0, 24.42], [3.77, 5.35, 24.95], [-5.41, 7.57, 25.53], [-3.74, 8.51, 25.61], [7.11, 7.1, 6.74], [-0.06, 2.12, 7.52], [1.28, 3.64, 7.5], [-1.22, 3.66, 7.74], [0.18, 5.72, 8.12], [4.15, 7.59, 8.38], [-1.19, 1.17, 9.39], [-2.76, 3.14, 9.47], [-1.69, 5.38, 9.91], [0.99, 4.76, 10.26], [0.09, 0.46, 10.68], [4.04, 8.26, 11.1], [-1.38, 3.1, 11.52], [0.0, 4.38, 11.88], [7.23, 6.67, 12.32], [-0.91, 5.87, 12.69], [5.43, 8.15, 13.11], [1.37, 3.86, 13.13], [-1.37, 3.44, 14.32], [-2.71, 5.53, 14.34], [3.62, 7.81, 14.76], [6.34, 7.01, 15.13], [0.0, 2.92, 15.57], [1.37, 4.21, 15.96], [-1.37, 5.39, 16.4], [5.43, 6.69, 16.79], [-0.91, 2.59, 17.23], [4.52, 8.17, 17.6], [-2.71, 4.07, 18.02], [1.37, 6.17, 18.04], [-1.37, 5.75, 19.23], [0.0, 1.46, 19.25], [0.91, 3.74, 19.67], [-1.8, 2.94, 20.04], [-0.02, 5.22, 20.48], [6.77, 6.53, 20.87], [4.06, 7.69, 21.34], [-2.7, 2.59, 21.7], [-0.94, 4.9, 22.14], [-3.67, 4.09, 22.42], [2.68, 6.39, 22.96], [-1.32, 2.11, 22.93], [4.06, 8.04, 24.29], [-0.01, 3.75, 24.09], [0.69, 6.05, 24.47], [-2.3, 4.57, 24.87], [4.94, 6.85, 25.55], [-0.34, 3.88, 26.48], [-4.07, 7.76, 38.07], [2.03, 2.17, 36.07], [-4.07, 9.36, 33.93], [-6.07, 6.96, 31.85], [-3.85, 7.79, 29.4], [2.16, 2.66, 27.76], [-0.0, 12.55, 38.07], [6.1, 6.96, 36.07], [-0.0, 1.39, 33.93], [6.06, 5.38, 31.89], [-0.11, 12.43, 29.84], [6.14, 7.56, 27.78], [-0.0, 6.16, 38.07], [-2.04, 6.96, 36.07], [-0.0, 7.77, 33.93], [-2.01, 5.4, 31.79], [0.06, 5.93, 29.63], [-1.62, 7.24, 27.61], [-4.07, 4.57, 38.07], [-6.11, 5.36, 36.07], [-4.07, 6.17, 33.93], [1.93, 10.02, 31.93], [-4.36, 4.92, 30.06], [-7.09, 5.72, 26.96], [-0.0, 9.36, 38.07], [-2.04, 10.15, 36.07], [-0.0, 10.96, 33.93], [-2.07, 8.55, 31.76], [0.15, 9.15, 29.64], [-1.69, 10.67, 27.76], [-0.0, 2.97, 38.07], [-2.04, 3.77, 36.07], [-0.0, 4.58, 33.93], [-2.07, 2.16, 31.83], [-0.05, 2.84, 29.65], [-2.32, 4.34, 27.0], [4.07, 7.76, 38.07], [2.03, 8.55, 36.07], [4.07, 9.36, 33.93], [1.96, 6.87, 31.79], [4.0, 7.67, 29.73], [2.6, 9.61, 27.85], [4.07, 4.57, 38.07], [2.03, 5.36, 36.07], [4.07, 6.17, 33.93], [2.08, 3.64, 31.83], [4.16, 4.48, 29.73], [2.33, 5.7, 27.63]], "largest_force_eV_per_A": 0.033}, "notes_on_the_results": {"warnings": ["The joined cell has rearranged, moving an atom of F in SrZnF₄ by 1.9 Å and an atom of Sn in Sn by 1.3 Å, and another search could end elsewhere.", "The crystals have begun to react or mix, and the values include that. These atoms have lost at least half of their shortest bonds to their own crystal, and are bonded to the other: 1 F of SrZnF₄ (from Zn to Sn)."]}, "run_times": ["structure search with the learned potential PET-MAD and D3 (192 atoms): 401 s on 16 vCPUs (AMD EPYC).", "r²SCAN+rVV10 potentials and edges of a bulk crystal in our DFT code (12 atoms): 11 s on 16 vCPUs (Intel Xeon).", "HSE06 band edges of a bulk crystal in our DFT code (12 atoms): 19 s on 16 vCPUs (AMD EPYC).", "r²SCAN+rVV10 relaxation of a slab in our DFT code, 3 runs (48 to 192 atoms): 117 to 1,046 s each on 16 vCPUs (Intel Xeon).", "r²SCAN+rVV10 single point of a slab in our DFT code (192 atoms): 306 s on 60 vCPUs (Intel Xeon).", "r²SCAN+rVV10 single point of a slab in our DFT code, 2 runs (48 to 144 atoms): 61 to 300 s each on 16 vCPUs (Intel Xeon)."]}